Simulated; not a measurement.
{"property": "segregation of a dopant, solute or vacancy to a planar fault", "host": "AlN", "host_structure": "zinc-blende", "fault": "intrinsic stacking fault on (1 1 1)", "guest": "Ge on a site of N, at a charge of −1", "series": ["Guests on sites of N at the intrinsic stacking fault on (1 1 1) in zinc-blende AlN"], "definition": "A segregation energy is that of the cell with the guest at a site, less that with it at the reference, 12.9 Å from the fault's middle. A negative one means that the fault binds the guest. The cell has a uniform background of opposite charge, and no free carriers. The record is for this charge alone, which needn't be the stable one. The fault is polar: in r²SCAN an electron's potential energy steps by +0.516 eV across it, as the height rises towards the cation face. So a negative guest lies 0.516 eV higher anywhere above the fault, until free carriers screen the step. Its energies are shifted to count from the crystal on the other side, with the repeated cell's own field taken out. Every method takes r²SCAN's step, so they agree more than they otherwise would. ", "method": "r²SCAN in VASP 6.6.1, with plane waves and PAW, in a fixed periodic cell of 264 sites, in which the faults lie 28 Å apart and the guest 10.7 Å from its images. The learned potential PET-MAD, which knows no charge, relaxed 24 starts, with the guest or its neighbours pushed off each site. r²SCAN relaxed every atom, from each ideal site and from a form off it, shaken and without symmetry. It took the PAW files N, Al and Ge_d, and our own optimiser moved the atoms. Any Bader charges are critic2's, on VASP's grid, and any moments are within the PAW spheres. The plane waves had a cutoff of 500 eV, with Gaussian smearing of 0.01 eV, and energies are taken to zero width. The k-mesh was 2×2×1, shifted off Γ. Each final structure was run with and without spin, unless it had closed shells and a gap of over 0.4 eV, and the lower state kept. HSE06 and PBEsol repeated the main sites as single points on r²SCAN's structures, at 500 and 500 eV. The structures were scaled by 1.002 for PBEsol, which brings the pure host to that functional's own volume. HSE06 began from r²SCAN's spin, at the one k-point (¼, ¼, ¼) and with a coarser grid for the orbitals, and its energies add r²SCAN's change from those to its own mesh and grid. There is no spin–orbit coupling, and no vibration or temperature. Neighbours are listed out to 2.31 Å, or to 1.22 times the nearest one's distance if that is more. The clean fault's and the perfect crystal's values are from smaller cells, with their own meshes and cutoffs. VASP's warning BRMIX is harmless where it comes from starting a charged cell with neutral atoms' densities.", "known_errors": "No segregation energy has been checked against a measurement. Wider or longer cells moved ten guests' energies by 0.003 eV (3%) on average, and at most by 0.019. A search with about three times the starts, and harder shakes, changed one of 32 cases drawn at random by over 0.01 eV: an interstitial H, by 0.08. None of those guests had a lone pair. Any checks and tests that are quoted were made in another program, our DFT code, on like cells. On 33 cases in semiconductors, the two programs' segregation energies differed on average by 0.005 eV (2%) in r²SCAN and 0.004 (2%) in HSE06, and at most by 0.04 of 1.5 eV.", "segregation_energy_on_the_site_nearest_the_fault's_middle_eV": {"r2SCAN": 0.509, "HSE06": 0.526, "PBEsol": 0.498}, "agreement": "The methods agree on the sign. They span 0.028, or 5% of their mean size.", "lowest_site_near_the_fault": {"height_ang": -2.82, "segregation_energy_eV": {"r2SCAN": 0.082, "HSE06": 0.094, "PBEsol": 0.098}}, "sites": [{"height_ang": -0.31, "segregation_energy_eV": {"r2SCAN": 0.509, "HSE06": 0.526, "PBEsol": 0.498}, "r2SCAN": {"without_the_guest": {"stacking": "hexagonal", "neighbours_ang": "4 Al at 1.886"}, "neighbours_ang": "3 Al at 2.192, 1 Al at 2.203", "move_off_the_site_ang": 0.01, "bader_charge_e": -2.7, "gap_on_a_mesh_that_misses_the_band_edges_eV": 1.64}}, {"height_ang": 2.19, "segregation_energy_eV": {"r2SCAN": 0.639, "HSE06": 0.636, "PBEsol": 0.611}, "r2SCAN": {"without_the_guest": {"stacking": "hexagonal", "neighbours_ang": "4 Al at 1.887"}, "neighbours_ang": "3 Al at 2.192, 1 Al at 2.216", "move_off_the_site_ang": 0.0, "bader_charge_e": -2.7, "gap_on_a_mesh_that_misses_the_band_edges_eV": 1.42}}, {"height_ang": -2.82, "segregation_energy_eV": {"r2SCAN": 0.082, "HSE06": 0.094, "PBEsol": 0.098}, "r2SCAN": {"without_the_guest": {"stacking": "cubic", "neighbours_ang": "4 Al at 1.891"}, "neighbours_ang": "4 Al at 2.196", "move_off_the_site_ang": 0.0, "bader_charge_e": -2.7, "gap_on_a_mesh_that_misses_the_band_edges_eV": 1.85}}, {"height_ang": 4.71, "segregation_energy_eV": {"r2SCAN": 0.486}, "r2SCAN": {"without_the_guest": {"stacking": "cubic", "neighbours_ang": "3 Al at 1.890, 1 Al at 1.895"}, "neighbours_ang": "3 Al at 2.195, 1 Al at 2.211", "move_off_the_site_ang": 0.02, "bader_charge_e": -2.6, "gap_on_a_mesh_that_misses_the_band_edges_eV": 1.4}}, {"height_ang": 12.27, "segregation_energy_eV": {"r2SCAN": 0.524}, "r2SCAN": {"without_the_guest": {"stacking": "cubic", "neighbours_ang": "4 Al at 1.891"}, "neighbours_ang": "3 Al at 2.193, 1 Al at 2.202", "move_off_the_site_ang": 0.0, "bader_charge_e": -2.6, "gap_on_a_mesh_that_misses_the_band_edges_eV": 1.67}}, {"height_ang": -12.9, "role": "the reference", "stands_at_eV": 0.0, "r2SCAN": {"without_the_guest": {"stacking": "cubic", "neighbours_ang": "4 Al at 1.891"}, "neighbours_ang": "3 Al at 2.193, 1 Al at 2.203", "move_off_the_site_ang": 0.01, "bader_charge_e": -2.6, "gap_on_a_mesh_that_misses_the_band_edges_eV": 1.78}}], "clean_fault_r2SCAN": {"energy_mJ_per_m2": -166, "expansion_along_the_normal_ang": -0.045, "volume_for_each_site_ang3": 10.4}, "perfect_crystal_r2SCAN": {"space_group": "F-43m (216)", "unstrained_cell_to_which_the_indices_refer": {"a_ang": 4.368, "b_ang": 4.368, "c_ang": 4.368, "alpha": 90.0, "beta": 90.0, "gamma": 90.0}, "bulk_modulus_at_fixed_shape_and_sites_GPa": 212, "unstrained_gap_on_its_own_denser_mesh_eV": 3.94}, "structures_r2SCAN": {"about": "The atoms are those nearest the guest, in Å from it, with z along the fault's normal.", "cell_ang": [[9.265, -5.349, 0.0], [0.0, 10.698, 0.0], [0.0, 0.0, 27.693]], "at_a_height_of_-0.31_ang": ["Ge 0.000 0.000 0.000", "Al 1.792 1.035 0.723", "Al 0.000 -2.069 0.723", "Al -1.793 1.035 0.723", "Al -0.001 0.000 -2.203", "Al 0.000 0.000 2.978", "N 1.629 0.940 2.599", "N 1.630 2.763 -0.005", "N 3.207 0.030 -0.005", "N -1.578 -2.793 -0.005", "N 0.000 -1.881 2.599", "N 1.577 -2.793 -0.005", "N -3.208 0.030 -0.006", "N -1.629 0.940 2.599", "N -1.630 2.763 -0.005", "N 1.599 0.923 -2.661", "N -0.001 -1.846 -2.661", "N -1.600 0.923 -2.661"], "at_the_reference": ["Ge 0.000 0.000 0.000", "Al -1.790 -1.033 0.732", "Al 1.790 -1.033 0.732", "Al 0.000 2.067 0.732", "Al 0.000 0.001 -2.203", "N -1.620 -2.771 0.001", "N 1.619 -2.771 0.002", "N 1.590 2.789 0.002", "N 3.210 -0.016 0.002", "N -3.210 -0.016 0.002", "N -1.590 2.788 0.002", "N 0.000 -1.848 -2.649", "N 1.602 0.926 -2.648", "N -1.620 -0.934 2.635", "N 1.619 -0.934 2.635", "N 0.000 1.870 2.635", "N -1.601 0.926 -2.649"]}, "run_times": ["r²SCAN relaxation of the perfect crystal, in VASP (2 atoms): 113 s on 16 vCPUs (Intel Xeon).", "r²SCAN relaxation of a fault, with single points of it and of the perfect crystal, in VASP, 2 runs (22 to 40 atoms): 637 to 1,898 s each on 32 vCPUs (AMD EPYC, Intel Xeon).", "a search of a guest's sites and forms on the learned potential PET-MAD (264 atoms): 356 s on 16 vCPUs (AMD EPYC).", "r²SCAN runs of the wide cell without a guest, in VASP, 2 runs (264 atoms): 1,272 to 8,122 s each on 32 vCPUs (AMD EPYC).", "r²SCAN relaxation and single point of a guest at one site, in VASP, 12 runs (264 atoms): 3,402 to 11,114 s each on 32 vCPUs (AMD EPYC, Intel Xeon).", "HSE06 single points on r²SCAN's structures, in VASP, 4 runs (264 atoms): 2,380 to 3,963 s each on 32 vCPUs (AMD EPYC, Intel Xeon).", "PBEsol search for the perfect crystal's volume, in VASP (2 atoms): 26 s on 16 vCPUs (AMD EPYC).", "PBEsol single points on r²SCAN's structures, in VASP, 4 runs (264 atoms): 345 to 713 s each on 32 vCPUs (AMD EPYC, Intel Xeon)."]}